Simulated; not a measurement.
{"material": "Cmcm NiB(010) on R-3m KPrO₂(10-14)", "family": "metals on semiconductors and insulators", "design": {"substrate": "KPrO2", "film": "NiB", "fit": 1}, "method": "One abrupt interface between two stoichiometric slabs in vacuum, at 0 K, with the film strained to the substrate. Indices are on the axes of each space group's standard setting. Each crystal was relaxed beforehand in r²SCAN+rVV10 in VASP. The learned potential PET-MAD ranked its faces and endings, and with D3 chose the arrangement, and but for magnetic metals and some other magnets set the film's thinning and inner displacements and each slab's far face, which DFT holds as they are. r²SCAN+rVV10 in our DFT code (PAW, 480 eV, dipole correction) relaxed up to 6 Å on each side of the interface, and the same atoms of each slab alone, for up to three pairs of endings. The values are those of the pair with the highest work of separation less the cost of its two cuts, which is the potential's less what the bare slabs gain in DFT. Band edges are those of the unstrained bulk crystals in HSE06, plus any spin–orbit shift from r²SCAN in VASP, lined up by the atoms' potentials in each slab's middle, and followed to the interface along any field there.", "check_against_measurements": {"summary": "The barriers were compared with published measurements on 249 pairs, whatever face was measured and with a pair's two barriers related by its measured gap, and were 0.45 eV off for electrons and 0.53 for holes (root mean square), with the largest misses on wide gaps. Their differences between two substrates under one metal beat predicting none, though for electrons only narrowly without the gaps of over 5 eV, but those between two metals on one substrate didn't: they were 0.44 eV off against 0.38, though 70% of those measured at 0.2 eV or more had the right sign. The works were compared with those of 62 pairs, mostly from liquid drops on ceramics or glass and then raised by 28% (the median by which the solid metals' calculated surface energies exceed their liquids' measured surface tensions), and were 0.76 J/m² too high on average, most of all on nitrides, SiC and diamond, and their differences were worse than predicting none (1.04 against 0.54 J/m²). The dipole is unchecked. Where two metals' barriers were calculated to differ by 0.65 eV or more, the measured difference was typically a third of that, so a ranking of metals is the calculation's, and may not hold in real contacts. The 25 electron barriers that were calculated at 0.6 eV or less, with 1.5 eV or more for holes, were 0.5 eV too low on average. About a fifth of the library was added after this comparison: most of its magnets, ordered alloys and semimetals, every crystal of over 24 atoms, and those with Pr, Nd or a noble gas. Eleven electron barriers with those metals, seven of them Cr's, were then 0.77 eV off, or 0.43 without Cr on BN, which was 2.2 eV too low. Three more were stopped unfinished.", "properties": {"electron barrier": {"bar": "missed, with an error in a change of substrate of 0.63 eV, against a bar of 0.40 and 1.31 for predicting no change", "least_change_taken_as_resolved": "0.65 eV"}, "hole barrier": {"bar": "missed, with an error in a change of substrate of 0.80 eV, against a bar of 0.40 and 1.71 for predicting no change", "least_change_taken_as_resolved": "0.8 eV"}}, "failed": {"a barrier's change between two metals on one substrate": "an error of 0.44 eV, against a bar of 0.40 and 0.38 for predicting no change", "work of separation": "an error in a change of 1.04 J/m², against a bar of 0.45 and 0.54 for predicting no change"}}, "known_limit": "Against measurements of liquid metals on crystals with a gap, this method's works of separation did worse than predicting no change. They are those of ideal, clean faces, and can be many times the measured ones, above all on diamond, SiC and nitrides.", "warnings": ["The 4f electrons of Pr are held in the core, as for a trivalent atom, by pslibrary's PAW files with an added f projector that was set by agreement with VASP.", "In real KPrO₂, 4f levels can lie inside this gap, which may then be narrower by over 1 eV, with a higher valence edge, and neither code has them.", "Nothing tests how far the two crystals would react in time, or whether this interface could be grown. Other faces, endings or oxygen contents can give very different values."], "substrate": {"formula": "KPrO2", "space_group": "R-3m", "lattice_lengths_A": [3.647, 3.647, 18.618], "face": "(10-14)", "cells_in_the_ending": 1, "outer_planes_before_relaxing": "KPrO, O at 0.4 Å, KPrO at 2.7 Å, O at 3.0 Å", "on_the_relaxed_bare_face": "each element's outermost atom lies at a depth of 0.0 Å for K, 0.1 Å for O and 0.2 Å for Pr", "hse06_gap_eV": 5.02, "r2scan_rvv10_gap_without_spin_orbit_coupling_eV": 4.01, "spin_orbit_coupling_included": true, "bare_ionisation_energy_eV": 4.92, "bare_electron_affinity_eV": -0.1}, "film": {"formula": "NiB", "space_group": "Cmcm", "lattice_lengths_A": [2.908, 7.304, 2.959], "face": "(010)", "cells_in_the_ending": 1, "outer_planes_before_relaxing": "Ni, B at 0.6 Å, B at 1.6 Å, Ni at 2.1 Å", "on_the_relaxed_bare_face": "each element's outermost atom lies at a depth of 0.0 Å for Ni and 0.4 Å for B", "note": "The lattice lengths are the unstrained crystal's, and the bare levels the strained film's.", "bare_work_function_eV": 5.19}, "fit": "13 cells of NiB(010) on 4 of KPrO₂(10-14), with [20-3] along [4-40-1], in 109.4 Å² and 268 atoms; the film is strained by −0.4% and −1.8% in the plane and +1.1% along its normal", "values": {"electron_barrier_eV": 3.06, "hole_barrier_eV": 1.97, "work_of_separation_J_per_m2": 0.77, "shortest_distance_across_A": 1.94, "interface_dipole_eV": 2.24}, "standard_errors": {}, "definitions": {"electron_barrier_eV": "The substrate's conduction edge less the Fermi level.", "hole_barrier_eV": "The Fermi level less the substrate's valence edge.", "work_of_separation_J_per_m2": "The energy to part the interface into two relaxed slabs, with the film still strained.", "shortest_distance_across_A": "The shortest distance between an atom of the substrate and one of the film.", "interface_dipole_eV": "How far joining raises the film's levels against the substrate's, from where a common vacuum level puts them."}, "search": ["the learned potential PET-MAD, with D3's dispersion, relaxed 32 placings, and has a work of separation of 0.86 J/m² for this one", "KPrO₂ ends, before relaxing and in one cell of its face, in KPrO, O at 0.4 Å, KPrO at 2.7 Å, O at 3.0 Å", "NiB ends, before relaxing and in one cell of its face, in Ni, B at 0.6 Å, B at 1.6 Å, Ni at 2.1 Å", "the potential has no spin, and was given La in place of Pr"], "other_endings": [], "bonding": "shortest distance across 1.94 Å (Ni–O, the film's atom first); contacts within 1.17 times their covalent radii and 0.7 Å of both atoms' shortest: Ni–O 1.8 per nm² at 1.94–1.95 Å, Ni–Pr 7.3 per nm² at 3.07–3.74 Å, Ni–K 7.3 per nm² at 3.09–3.61 Å, B–Pr 0.9 per nm² at 3.15 Å, B–K 0.9 per nm² at 3.31 Å", "structure": {"cell_A": [[7.294, 7.5, 0.0], [-7.294, 7.5, 0.0], [0.0, 0.0, 43.2]], "symbols": "O K Pr O O K Pr O O K Pr O O K Pr O O K Pr O O K Pr O O K Pr O O K Pr O O K Pr O O K Pr O O K Pr O O K Pr O O K Pr O O K Pr O O K Pr O O K Pr O O K Pr O O K Pr O O K Pr O O K Pr O O K Pr O O K Pr O O K Pr O O K Pr O O K Pr O O K Pr O O K Pr O O K Pr O Ni B B Ni Ni B B Ni Ni B B Ni Ni B B Ni Ni B B Ni Ni B B Ni Ni B B Ni Ni B B Ni Ni B B Ni Ni B B Ni Ni B B Ni Ni B B Ni Ni B B Ni Ni B B Ni Ni B B Ni Ni B B Ni Ni B B Ni Ni B B Ni Ni B B Ni Ni B B Ni Ni B B Ni Ni B B Ni Ni B B Ni Ni B B Ni Ni B B Ni Ni B B Ni Ni B B Ni Ni B B Ni Ni B B Ni Ni B B Ni Ni B B Ni Ni B B Ni Ni B B Ni Ni B B Ni Ni B B Ni Ni B B Ni Ni B B Ni Ni B B Ni Ni B B Ni", "substrate_atoms": 112, "positions_from_the_learned_potential_A": [[5.47, 6.49, 7.65], [0.0, 11.82, 7.54], [-0.0, 7.96, 7.72], [-1.82, 9.63, 7.91], [0.0, 8.25, 10.07], [5.47, 6.09, 10.33], [-1.83, 9.88, 10.28], [-0.0, 11.45, 10.52], [-1.82, 10.06, 12.77], [-0.0, 7.91, 12.96], [-0.0, 11.66, 12.96], [5.47, 5.75, 13.15], [-0.0, 11.83, 15.38], [-1.82, 9.68, 15.57], [5.47, 5.93, 15.57], [-0.0, 7.53, 15.76], [5.47, 6.11, 18.0], [-0.0, 11.45, 18.19], [-0.0, 7.7, 18.19], [-1.82, 9.3, 18.38], [-0.02, 7.9, 20.58], [5.48, 5.76, 20.94], [-1.84, 9.5, 20.88], [-0.01, 11.12, 21.15], [-1.88, 9.68, 23.22], [-3.63, 7.48, 23.57], [3.6, 3.84, 23.54], [-1.71, 12.79, 23.98], [1.82, 6.49, 7.65], [3.65, 4.32, 7.54], [-3.65, 7.96, 7.72], [1.82, 2.13, 7.91], [-3.65, 8.25, 10.07], [1.83, 6.09, 10.33], [1.82, 2.38, 10.28], [3.65, 3.95, 10.52], [1.82, 2.56, 12.77], [-3.65, 7.91, 12.96], [3.65, 4.16, 12.96], [1.82, 5.75, 13.15], [3.65, 4.33, 15.38], [1.82, 2.18, 15.57], [1.82, 5.93, 15.57], [-3.65, 7.53, 15.76], [1.82, 6.11, 18.0], [3.65, 3.95, 18.19], [-3.65, 7.7, 18.19], [-5.47, 9.3, 18.38], [-3.65, 7.88, 20.6], [1.82, 5.74, 20.8], [1.83, 2.02, 20.87], [-3.6, 11.13, 21.09], [1.85, 2.25, 23.16], [0.04, 14.96, 23.6], [-0.01, 3.88, 23.48], [1.85, 5.32, 23.35], [-5.47, 6.49, 7.65], [-3.64, 4.32, 7.54], [3.64, 7.96, 7.72], [1.82, 9.63, 7.91], [3.65, 8.25, 10.07], [-5.47, 6.09, 10.33], [1.82, 9.88, 10.28], [-3.65, 3.95, 10.52], [1.82, 10.06, 12.77], [3.65, 7.91, 12.96], [-3.65, 4.16, 12.96], [-5.47, 5.75, 13.15], [-3.65, 4.33, 15.38], [1.82, 9.68, 15.57], [-5.47, 5.93, 15.57], [3.65, 7.53, 15.76], [-5.47, 6.11, 18.0], [-3.65, 3.95, 18.19], [3.65, 7.7, 18.19], [1.82, 9.3, 18.38], [3.66, 7.87, 20.59], [-5.45, 5.74, 20.95], [1.82, 9.49, 20.86], [3.6, 11.08, 21.09], [1.82, 9.62, 23.17], [-0.05, 7.46, 23.51], [-0.01, 11.13, 23.61], [1.77, 12.63, 24.04], [-1.83, 6.49, 7.65], [0.0, 4.32, 7.54], [-0.0, 0.46, 7.72], [-1.82, 2.13, 7.91], [0.0, 0.75, 10.07], [-1.82, 6.09, 10.33], [-1.83, 2.38, 10.28], [-0.0, 3.95, 10.52], [-1.82, 2.56, 12.77], [-0.0, 0.41, 12.96], [-0.0, 4.16, 12.96], [-1.82, 5.75, 13.15], [-0.0, 4.33, 15.38], [-1.82, 2.18, 15.57], [-1.82, 5.93, 15.57], [-0.0, 0.03, 15.76], [-1.82, 6.11, 18.0], [-0.0, 3.95, 18.19], [-0.0, 0.2, 18.19], [5.47, 9.3, 18.38], [0.02, 0.36, 20.61], [-1.83, 5.72, 20.79], [-1.82, 2.0, 20.86], [0.0, 3.59, 21.02], [-1.79, 2.16, 23.15], [3.62, 7.48, 23.57], [3.7, 11.2, 23.55], [-1.89, 5.24, 23.3], [3.44, 7.39, 35.66], [4.56, 5.66, 35.24], [4.84, 7.11, 34.2], [-1.33, 12.87, 33.58], [4.84, 7.11, 32.08], [-1.33, 12.87, 31.52], [6.24, 6.81, 30.49], [4.57, 5.66, 29.92], [3.44, 7.4, 28.44], [4.58, 5.65, 27.76], [4.83, 7.12, 26.77], [-1.5, 12.88, 26.02], [2.88, 4.51, 35.66], [-3.3, 10.28, 35.24], [-3.02, 11.72, 34.2], [-1.9, 9.99, 33.58], [-3.02, 11.72, 32.08], [-1.89, 9.99, 31.52], [-1.61, 11.44, 30.49], [-3.27, 10.29, 29.93], [2.89, 4.5, 28.44], [-3.26, 10.27, 27.82], [-3.03, 11.7, 26.76], [-1.89, 9.91, 26.3], [1.19, 10.86, 35.66], [2.31, 9.12, 35.24], [2.59, 10.57, 34.2], [3.71, 8.84, 33.58], [2.59, 10.57, 32.08], [3.72, 8.84, 31.52], [3.99, 10.28, 30.52], [2.3, 9.14, 29.94], [1.17, 10.9, 28.36], [2.29, 9.15, 27.83], [2.58, 10.6, 26.77], [3.71, 8.89, 26.4], [0.63, 7.97, 35.66], [1.75, 6.24, 35.24], [2.03, 7.68, 34.2], [3.15, 5.95, 33.58], [2.03, 7.68, 32.08], [3.15, 5.95, 31.52], [3.44, 7.39, 30.51], [1.76, 6.24, 29.95], [0.64, 7.98, 28.45], [1.77, 6.23, 27.86], [2.04, 7.68, 26.8], [3.12, 5.93, 26.37], [0.07, 5.09, 35.66], [1.19, 3.36, 35.24], [1.47, 4.8, 34.2], [2.59, 3.07, 33.58], [1.47, 4.8, 32.08], [2.59, 3.07, 31.52], [2.88, 4.51, 30.51], [1.2, 3.35, 29.96], [0.08, 5.08, 28.49], [1.21, 3.35, 27.88], [1.47, 4.77, 26.83], [2.58, 3.01, 26.39], [-0.49, 2.2, 35.66], [-6.66, 7.97, 35.24], [0.91, 1.91, 34.2], [-5.26, 7.68, 33.58], [0.91, 1.91, 32.08], [-5.26, 7.68, 31.52], [-4.98, 9.12, 30.52], [-6.67, 7.94, 29.93], [-0.49, 2.2, 28.49], [-6.69, 7.97, 27.85], [0.9, 1.92, 26.84], [-5.28, 7.73, 26.41], [6.24, 6.82, 35.66], [0.07, 12.59, 35.24], [0.35, 14.03, 34.2], [1.47, 12.3, 33.58], [0.35, 14.03, 32.08], [1.47, 12.3, 31.52], [-5.55, 6.24, 30.49], [0.06, 12.58, 29.93], [6.23, 6.76, 28.38], [0.04, 12.59, 27.58], [0.3, 14.07, 26.72], [1.57, 12.49, 26.06], [-1.61, 11.43, 35.66], [-0.49, 9.7, 35.24], [-0.21, 11.14, 34.2], [0.91, 9.41, 33.58], [-0.21, 11.14, 32.08], [0.91, 9.41, 31.52], [1.18, 10.86, 30.49], [-0.49, 9.73, 29.92], [-1.59, 11.46, 28.35], [-0.49, 9.72, 27.79], [-0.2, 11.14, 26.67], [0.9, 9.38, 26.34], [-2.17, 8.55, 35.66], [-1.05, 6.82, 35.24], [-0.77, 8.26, 34.2], [0.35, 6.53, 33.58], [-0.77, 8.26, 32.08], [0.35, 6.53, 31.52], [0.63, 7.98, 30.51], [-1.05, 6.83, 29.95], [-2.17, 8.56, 28.45], [-1.04, 6.81, 27.88], [-0.75, 8.23, 26.81], [0.36, 6.5, 26.43], [-2.74, 5.66, 35.66], [-1.61, 3.93, 35.24], [-1.33, 5.37, 34.2], [-0.21, 3.64, 33.58], [-1.34, 5.37, 32.08], [-0.21, 3.64, 31.52], [0.07, 5.09, 30.53], [-1.62, 3.93, 29.97], [-2.74, 5.66, 28.47], [-1.62, 3.94, 27.91], [-1.3, 5.37, 26.86], [-0.21, 3.63, 26.45], [4.0, 10.28, 35.66], [5.12, 8.55, 35.24], [-1.89, 2.49, 34.2], [6.52, 8.26, 33.58], [-1.9, 2.49, 32.08], [6.52, 8.26, 31.52], [-0.49, 2.19, 30.52], [5.12, 8.52, 29.94], [3.99, 10.28, 28.47], [5.1, 8.54, 27.85], [-1.91, 2.52, 26.85], [-0.8, 0.83, 26.41], [-4.98, 9.13, 35.66], [-3.86, 7.39, 35.24], [-3.58, 8.84, 34.2], [-2.46, 7.1, 33.58], [-3.58, 8.84, 32.08], [-2.46, 7.1, 31.52], [-2.17, 8.55, 30.51], [-3.87, 7.39, 29.94], [-4.97, 9.13, 28.47], [-3.87, 7.4, 27.86], [-3.57, 8.82, 26.8], [-2.43, 7.09, 26.43], [-5.54, 6.24, 35.66], [2.88, 12.01, 35.24], [-4.14, 5.95, 34.2], [-3.02, 4.22, 33.58], [-4.14, 5.95, 32.08], [-3.02, 4.22, 31.52], [-2.75, 5.66, 30.52], [2.85, 12.01, 29.93], [-5.58, 6.19, 28.38], [2.82, 12.03, 27.78], [-4.12, 5.98, 26.81], [-2.98, 4.25, 26.44]], "relaxed_positions_A": [[5.47, 6.49, 7.65], [0.0, 11.82, 7.54], [-0.0, 7.96, 7.72], [-1.82, 9.63, 7.91], [0.0, 8.25, 10.07], [5.47, 6.09, 10.33], [-1.83, 9.88, 10.28], [-0.0, 11.45, 10.52], [-1.82, 10.06, 12.77], [0.0, 7.91, 12.96], [0.0, 11.66, 12.96], [5.47, 5.75, 13.15], [0.0, 11.83, 15.38], [-1.82, 9.68, 15.57], [5.47, 5.93, 15.57], [0.0, 7.53, 15.76], [5.47, 6.11, 18.0], [0.0, 11.45, 18.19], [0.0, 7.7, 18.19], [-1.82, 9.3, 18.38], [-0.01, 7.9, 20.61], [5.48, 5.74, 20.85], [-1.83, 9.46, 20.83], [-0.0, 11.12, 21.14], [-1.86, 9.63, 23.21], [-3.59, 7.48, 23.51], [3.6, 3.77, 23.45], [-1.7, 12.77, 24.03], [1.82, 6.49, 7.65], [3.65, 4.32, 7.54], [-3.65, 7.96, 7.72], [1.82, 2.13, 7.91], [-3.65, 8.25, 10.07], [1.83, 6.09, 10.33], [1.82, 2.38, 10.28], [3.65, 3.95, 10.52], [1.82, 2.56, 12.77], [-3.65, 7.91, 12.96], [3.65, 4.16, 12.96], [1.82, 5.75, 13.15], [3.65, 4.33, 15.38], [1.82, 2.18, 15.57], [1.82, 5.93, 15.57], [-3.65, 7.53, 15.76], [1.82, 6.11, 18.0], [3.65, 3.95, 18.19], [-3.65, 7.7, 18.19], [-5.47, 9.3, 18.38], [-3.65, 7.88, 20.62], [1.82, 5.72, 20.76], [1.83, 1.98, 20.83], [-3.61, 11.11, 21.07], [1.86, 2.18, 23.18], [0.03, 14.99, 23.53], [0.0, 3.83, 23.39], [1.86, 5.3, 23.33], [-5.47, 6.49, 7.65], [-3.64, 4.32, 7.54], [3.64, 7.96, 7.72], [1.82, 9.63, 7.91], [3.65, 8.25, 10.07], [-5.47, 6.09, 10.33], [1.82, 9.88, 10.28], [-3.65, 3.95, 10.52], [1.82, 10.06, 12.77], [3.65, 7.91, 12.96], [-3.65, 4.16, 12.96], [-5.47, 5.75, 13.15], [-3.65, 4.33, 15.38], [1.82, 9.68, 15.57], [-5.47, 5.93, 15.57], [3.65, 7.53, 15.76], [-5.47, 6.11, 18.0], [-3.65, 3.95, 18.19], [3.65, 7.7, 18.19], [1.82, 9.3, 18.38], [3.66, 7.88, 20.62], [-5.46, 5.73, 20.84], [1.82, 9.45, 20.83], [3.61, 11.08, 21.08], [1.81, 9.59, 23.18], [-0.01, 7.42, 23.45], [-0.0, 11.08, 23.53], [1.76, 12.63, 24.08], [-1.83, 6.49, 7.65], [0.0, 4.32, 7.54], [-0.0, 0.46, 7.72], [-1.82, 2.13, 7.91], [0.0, 0.75, 10.07], [-1.82, 6.09, 10.33], [-1.83, 2.38, 10.28], [-0.0, 3.95, 10.52], [-1.82, 2.56, 12.77], [0.0, 0.41, 12.96], [0.0, 4.16, 12.96], [-1.82, 5.75, 13.15], [0.0, 4.33, 15.38], [-1.82, 2.18, 15.57], [-1.82, 5.93, 15.57], [0.0, 0.03, 15.76], [-1.82, 6.11, 18.0], [0.0, 3.95, 18.19], [0.0, 0.2, 18.19], [5.47, 9.3, 18.38], [0.01, 0.36, 20.64], [-1.83, 5.71, 20.76], [-1.82, 1.97, 20.82], [0.01, 3.57, 21.02], [-1.81, 2.13, 23.16], [3.61, 7.48, 23.51], [3.71, 11.18, 23.45], [-1.88, 5.24, 23.3], [3.43, 7.39, 35.66], [4.55, 5.65, 35.24], [4.83, 7.1, 34.2], [-1.34, 12.87, 33.58], [4.83, 7.1, 32.09], [-1.34, 12.87, 31.52], [6.24, 6.8, 30.49], [4.57, 5.65, 29.91], [3.43, 7.39, 28.44], [4.56, 5.64, 27.75], [4.81, 7.1, 26.75], [-1.54, 12.89, 25.97], [2.87, 4.5, 35.66], [-3.3, 10.27, 35.24], [-3.02, 11.71, 34.2], [-1.9, 9.98, 33.58], [-3.02, 11.71, 32.09], [-1.9, 9.98, 31.52], [-1.61, 11.43, 30.49], [-3.28, 10.27, 29.92], [2.87, 4.49, 28.44], [-3.27, 10.26, 27.8], [-3.03, 11.69, 26.73], [-1.88, 9.93, 26.29], [1.19, 10.85, 35.66], [2.31, 9.12, 35.24], [2.59, 10.56, 34.2], [3.71, 8.83, 33.58], [2.59, 10.56, 32.09], [3.71, 8.83, 31.52], [3.98, 10.27, 30.51], [2.3, 9.13, 29.93], [1.17, 10.89, 28.38], [2.29, 9.14, 27.81], [2.57, 10.6, 26.75], [3.71, 8.87, 26.39], [0.63, 7.96, 35.66], [1.75, 6.23, 35.24], [2.03, 7.67, 34.2], [3.15, 5.94, 33.58], [2.03, 7.67, 32.09], [3.15, 5.94, 31.52], [3.43, 7.38, 30.51], [1.75, 6.24, 29.93], [0.63, 7.98, 28.44], [1.76, 6.23, 27.83], [2.04, 7.67, 26.78], [3.1, 5.91, 26.34], [0.07, 5.08, 35.66], [1.19, 3.35, 35.24], [1.47, 4.79, 34.2], [2.59, 3.06, 33.58], [1.47, 4.79, 32.09], [2.59, 3.06, 31.52], [2.88, 4.5, 30.51], [1.19, 3.34, 29.94], [0.07, 5.07, 28.48], [1.2, 3.34, 27.86], [1.46, 4.76, 26.81], [2.57, 3.02, 26.37], [-0.5, 2.19, 35.66], [-6.67, 7.96, 35.24], [0.91, 1.9, 34.2], [-5.27, 7.67, 33.58], [0.9, 1.9, 32.09], [-5.27, 7.67, 31.52], [-4.98, 9.11, 30.51], [-6.67, 7.94, 29.92], [-0.5, 2.18, 28.46], [-6.69, 7.95, 27.83], [0.89, 1.91, 26.81], [-5.28, 7.7, 26.4], [6.24, 6.81, 35.66], [0.06, 12.58, 35.24], [0.35, 14.02, 34.2], [1.47, 12.29, 33.58], [0.34, 14.02, 32.09], [1.47, 12.29, 31.52], [-5.56, 6.23, 30.49], [0.06, 12.57, 29.91], [6.24, 6.74, 28.37], [0.04, 12.58, 27.57], [0.31, 14.04, 26.69], [1.61, 12.47, 26.01], [-1.62, 11.42, 35.66], [-0.5, 9.69, 35.24], [-0.22, 11.14, 34.2], [0.9, 9.4, 33.58], [-0.22, 11.14, 32.09], [0.91, 9.4, 31.52], [1.18, 10.85, 30.49], [-0.5, 9.72, 29.91], [-1.6, 11.45, 28.35], [-0.49, 9.71, 27.78], [-0.2, 11.14, 26.67], [0.91, 9.39, 26.33], [-2.18, 8.54, 35.66], [-1.06, 6.81, 35.24], [-0.78, 8.25, 34.2], [0.34, 6.52, 33.58], [-0.78, 8.25, 32.09], [0.34, 6.52, 31.52], [0.62, 7.97, 30.51], [-1.06, 6.82, 29.93], [-2.17, 8.55, 28.44], [-1.04, 6.81, 27.85], [-0.75, 8.23, 26.77], [0.36, 6.49, 26.4], [-2.74, 5.66, 35.66], [-1.62, 3.92, 35.24], [-1.34, 5.37, 34.2], [-0.22, 3.63, 33.58], [-1.34, 5.37, 32.09], [-0.22, 3.63, 31.52], [0.07, 5.08, 30.52], [-1.62, 3.92, 29.94], [-2.74, 5.66, 28.46], [-1.62, 3.92, 27.88], [-1.31, 5.36, 26.83], [-0.23, 3.62, 26.44], [3.99, 10.27, 35.66], [5.11, 8.54, 35.24], [-1.9, 2.48, 34.2], [6.52, 8.25, 33.58], [-1.9, 2.48, 32.09], [6.52, 8.25, 31.52], [-0.5, 2.19, 30.51], [5.12, 8.52, 29.93], [3.99, 10.26, 28.46], [5.1, 8.53, 27.83], [-1.91, 2.5, 26.82], [-0.79, 0.79, 26.39], [-4.98, 9.12, 35.66], [-3.86, 7.39, 35.24], [-3.58, 8.83, 34.2], [-2.46, 7.1, 33.58], [-3.58, 8.83, 32.09], [-2.46, 7.1, 31.52], [-2.18, 8.54, 30.5], [-3.87, 7.38, 29.92], [-4.98, 9.12, 28.45], [-3.87, 7.39, 27.84], [-3.57, 8.81, 26.77], [-2.44, 7.09, 26.42], [-5.55, 6.23, 35.66], [2.87, 12.0, 35.24], [-4.14, 5.94, 34.2], [-3.02, 4.21, 33.58], [-4.15, 5.94, 32.09], [-3.02, 4.21, 31.52], [-2.75, 5.66, 30.51], [2.85, 12.01, 29.92], [-5.58, 6.19, 28.38], [2.82, 12.01, 27.78], [-4.12, 5.97, 26.8], [-2.99, 4.23, 26.42]], "largest_force_eV_per_A": 0.047}, "run_times": ["structure search with the learned potential PET-MAD and D3 (268 atoms): 463 s on 16 vCPUs (AMD EPYC).", "r²SCAN+rVV10 potentials and edges of a bulk crystal in our DFT code (4 atoms): 7 s on 16 vCPUs (AMD EPYC).", "HSE06 band edges of a bulk crystal in our DFT code (4 atoms): 38 s on 16 vCPUs (AMD EPYC).", "r²SCAN+rVV10 relaxation of a slab in our DFT code, 3 runs (112 to 268 atoms): 75 to 1,049 s each on 16 vCPUs (AMD EPYC, Intel Xeon).", "r²SCAN+rVV10 single point of a slab in our DFT code (268 atoms): 557 s on 60 vCPUs (Intel Xeon).", "r²SCAN+rVV10 single point of a slab in our DFT code, 2 runs (112 to 156 atoms): 82 to 229 s each on 16 vCPUs (AMD EPYC, Intel Xeon)."]}